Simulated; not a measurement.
{"title": "Ordered monolayers of R–COOH (R = octadecyl) on bare monoclinic ZrO₂(001)", "method": "Plane-wave PAW DFT in VASP 6.6.1, at 0 K with no vibrations. rev-vdW-DF2 relaxed the structures, and r²SCAN+rVV10, optB88-vdW and BEEF-vdW are single points on those. The three vdW-DFs use VASP's recommended PAW datasets at 500 eV, and r²SCAN+rVV10 harder ones at 600 eV. The single points have real-space projectors, a dipole correction and on a metal a finer mesh of k-points than the relaxations. Smearing is Gaussian, of 0.15 eV on a metal and otherwise 0.03, and energies are extrapolated to none. At each density, rigid molecules with extended chains were packed from random starts, the learned potential PET-MAD-S with D3 relaxed and varied the best of those, and DFT relaxed the lowest few. The free molecule is the lowest of up to four conformers, with its chain extended. A second search on the potential began from the lowest arrangements of the heads and their protons that it had found with ethyl tails.", "known_errors": "This kind of calculation missed our marks against measured monolayers, each of which was compared at its measured density, or else at the one with the lowest energy per molecule. For 33 layers the change of work function was off by 0.5 to 0.6 eV (69 to 87%, by the functional), mostly too negative, which is about as poor as guessing one value. Only 8 of those were measured from a clean face, and there rev-vdW-DF2 was off by 0.4 eV (56%). The tilts of 22 were off by 23° (109%), mostly too large. The thicknesses of 13 were off by 18%, and the densities of 18 by 19%, both mostly too small. The energies are unchecked. A second, harder search of 55 random layers found a packing over 0.1 eV lower for 3 of them, by up to 0.3 eV (16%). It moved their changes of work function, which depend strongly on the packing, by about 0.14 eV (12%) on average, and by up to 1.6 eV. Finer k-points moved 16 layers' energies by at most 0.02 eV (0.3% on average). The layer is a perfect crystal with at most three molecules in its cell, on a flat face. So small a cell can space the heads unevenly, which overstates a layer's crowding. A real layer has disordered chains, domains and pinholes, and may rebuild the face, as thiolates do on Cu, Ag and Au by binding adatoms. The search started from the stated form of the head, with acidic protons free to move, so another form may be lower. No barrier to forming the layer, or to its falling apart, was calculated. The energies leave out the entropy that a gas loses on binding, and any solvent, so they don't by themselves say which density forms. ", "face": {"name": "bare monoclinic ZrO₂(001)", "made": "The slab was cut from the bulk crystal, with 4 trilayers, of which the lowest is held. Its back is bare and relaxed. It keeps the lattice constants of r²SCAN+rVV10, and was relaxed again in each layer's own cell.", "reference": "In some cells the clean face takes another form, which in rev-vdW-DF2 lowers its energy by 0.14 eV per nm², and changes its work function by +0.34 eV. The energies and changes of work function all count from that form, whose gain per area and vacuum level are from runs in one such cell."}, "molecule": {"formula": "C₁₉H₃₈O₂", "smiles": "OC(=O)CCCCCCCCCCCCCCCCCC", "R": "octadecyl"}, "equation": "R–COOH → RCOO* + H*", "notation": "* marks what is on the face, and a negative energy is downhill from the clean face and the gas. The H* is on one of the face's anions. A tilt is from the face's normal, and the thickness runs from the clean face's highest atom to each molecule's highest, both other than H, and is averaged over the cell's molecules. The change of work function is that of the vacuum level over the face, against that under the slab. It leaves out band bending.", "layers": [{"molecules_per_nm²": 3.73, "area_per_molecule_Å²": 26.8, "molecules_in_the_cell": 1, "k_points": "3×3", "energy_of_the_equation_per_molecule_eV": {"rev-vdW-DF2": -3.66, "r²SCAN+rVV10": -3.91, "optB88-vdW": -4.42, "BEEF-vdW": -2.78}, "energy_per_area_in_rev-vdW-DF2_eV_per_nm²": -13.6, "change_of_work_function_eV": {"rev-vdW-DF2": -1.87, "r²SCAN+rVV10": -1.93, "optB88-vdW": -1.88, "BEEF-vdW": -1.81}, "tilt_of_each_tail_degrees": [49], "thickness_Å": 16.4, "gauche_bonds_within_the_cell's_tails": 0, "each_molecule's_bonds_to_the_face_Å": ["O–Zr 2.29, O–Zr 2.33, O–Zr 2.49"], "packings_relaxed_with_the_potential": 236, "DFT's_other_packings_above_it_eV_per_molecule": [0.04, 0.07], "notes_on_the_results": {"doubts": ["One of the face's O has moved by 0.8 Å under the layer, and the values include that change of the face."]}}, {"molecules_per_nm²": 2.48, "area_per_molecule_Å²": 40.2, "molecules_in_the_cell": 2, "k_points": "2×3", "energy_of_the_equation_per_molecule_eV": {"rev-vdW-DF2": -3.64, "r²SCAN+rVV10": -3.93, "optB88-vdW": -4.38, "BEEF-vdW": -2.84}, "energy_per_area_in_rev-vdW-DF2_eV_per_nm²": -9.0, "change_of_work_function_eV": {"rev-vdW-DF2": -1.6, "r²SCAN+rVV10": -1.64, "optB88-vdW": -1.6, "BEEF-vdW": -1.55}, "tilt_of_each_tail_degrees": [64, 64], "thickness_Å": 11.6, "gauche_bonds_within_the_cell's_tails": 0, "each_molecule's_bonds_to_the_face_Å": ["O–Zr 2.28, O–Zr 2.30, O–Zr 2.41", "O–Zr 2.31, O–Zr 2.31, O–Zr 2.38"], "packings_relaxed_with_the_potential": 473, "DFT's_other_packings_above_it_eV_per_molecule": [0.01, 0.06, 0.11, 0.22], "notes_on_the_results": {"doubts": ["One of the face's O has moved by 2.5 Å under the layer, and the values include that change of the face."]}}], "between_the_densities": {"molecules_per_nm²_with_the_lowest_energy_per_molecule": {"rev-vdW-DF2": 3.73, "r²SCAN+rVV10": 2.48, "optB88-vdW": 3.73, "BEEF-vdW": 2.48}, "one_density_is_within_0.05_eV_of_the_lowest_in_every_method": true, "energy_of_each_added_molecule_eV": {"from 2.48 to 3.73 per nm²": {"rev-vdW-DF2": -3.7, "r²SCAN+rVV10": -3.9, "optB88-vdW": -4.5, "BEEF-vdW": -2.6}}, "note": "An added molecule's energy is a small difference between two layers, which magnifies their errors several times."}, "structure_of_one_layer": {"molecules_per_nm²": 3.73, "cell_Å": [[5.128, 0.0, 0.0], [0.0, 5.232, 0.0], [0.0, 0.0, 54.0]], "atoms_Å": ["O 4.07 3.73 1.00 held", "O 1.31 1.07 1.24 held", "Zr 2.83 5.00 1.90 held", "Zr 0.12 2.43 2.08 held", "O 1.55 3.73 2.69 held", "O 3.70 1.30 2.99 held", "O 3.97 3.98 3.60", "O 0.93 1.58 4.00", "Zr 2.51 2.83 4.50", "Zr 4.82 0.21 4.83", "O 1.26 4.19 5.34", "O 3.25 1.30 5.78", "O 3.65 3.88 6.21", "O 0.49 0.98 6.71", "Zr 2.12 4.99 7.17", "Zr 4.39 2.38 7.51", "O 0.89 3.58 7.99", "O 2.84 1.31 8.46", "O 3.24 3.98 8.87", "O 0.07 1.57 9.38", "Zr 1.69 2.77 9.85", "Zr 4.03 0.17 10.20", "O 0.53 4.23 10.66", "O 2.21 0.97 10.99", "O 4.48 1.61 11.97", "C 4.05 2.77 12.21", "O 3.20 3.41 11.45", "C 4.53 3.51 13.44", "C 5.77 2.91 14.09", "C 5.46 1.83 15.13", "C 6.72 1.18 15.70", "C 6.44 0.20 16.84", "C 7.69 -0.49 17.37", "C 7.40 -1.48 18.50", "C 8.64 -2.18 19.04", "C 8.34 -3.17 20.16", "C 9.58 -3.88 20.70", "C 9.28 -4.87 21.83", "C 10.52 -5.57 22.37", "C 10.22 -6.56 23.49", "C 11.47 -7.25 24.04", "C 11.17 -8.24 25.17", "C 12.42 -8.92 25.72", "C 12.12 -9.90 26.86", "C 13.37 -10.58 27.41", "H 3.67 3.53 14.14", "H 4.69 4.56 13.15", "H 6.34 3.72 14.57", "H 6.42 2.49 13.31", "H 4.81 1.06 14.68", "H 4.88 2.28 15.96", "H 7.26 0.66 14.88", "H 7.41 1.96 16.06", "H 5.71 -0.57 16.50", "H 5.93 0.74 17.66", "H 8.41 0.27 17.73", "H 8.20 -1.02 16.54", "H 6.89 -0.95 19.33", "H 6.67 -2.24 18.14", "H 9.15 -2.71 18.21", "H 9.37 -1.42 19.40", "H 7.84 -2.64 20.99", "H 7.61 -3.92 19.81", "H 10.31 -3.12 21.06", "H 10.09 -4.41 19.87", "H 8.77 -4.33 22.66", "H 8.55 -5.62 21.47", "H 11.25 -4.81 22.73", "H 11.03 -6.10 21.54", "H 9.71 -6.03 24.32", "H 9.50 -7.32 23.13", "H 12.19 -6.49 24.39", "H 11.98 -7.79 23.21", "H 10.65 -7.70 25.99", "H 10.45 -9.00 24.81", "H 12.93 -9.47 24.90", "H 13.14 -8.16 26.07", "H 11.61 -9.35 27.68", "H 11.41 -10.66 26.51", "H 13.13 -11.29 28.21", "H 14.08 -9.84 27.82", "H 13.90 -11.13 26.61", "H 1.51 0.23 10.98"]}, "run_times": ["rev-vdW-DF2 relaxation of a molecule in VASP, with the learned potential PET-MAD-S choosing the steps, 2 runs (59 atoms): 527 to 528 s each on 32 vCPUs (AMD EPYC).", "single points of a molecule in VASP, in rev-vdW-DF2, optB88-vdW, BEEF-vdW (59 atoms): 360 s on 32 vCPUs (Intel Xeon).", "single points of a molecule in VASP, in r²SCAN+rVV10 (59 atoms): 431 s on 32 vCPUs (AMD EPYC).", "search over packings with the learned potential PET-MAD-S and D3, 6 runs (35 to 83 atoms): 133 to 539 s each on 16 vCPUs (AMD EPYC, Intel Xeon).", "rev-vdW-DF2 relaxation in VASP, with the learned potential PET-MAD-S choosing the steps, 10 runs (72 to 190 atoms): 602 to 4,168 s each on 32 vCPUs (AMD EPYC, Intel Xeon).", "rev-vdW-DF2 relaxation in VASP, with the learned potential PET-MAD-S choosing the steps, 2 runs (24 atoms): 331 to 895 s each on 16 vCPUs (AMD EPYC, Intel Xeon).", "single points in VASP, in rev-vdW-DF2, optB88-vdW, BEEF-vdW, 3 runs (72 to 190 atoms): 315 to 2,448 s each on 32 vCPUs (AMD EPYC, Intel Xeon).", "single points in VASP, in r²SCAN+rVV10, 4 runs (24 to 190 atoms): 242 to 3,278 s each on 32 vCPUs (AMD EPYC, Intel Xeon).", "single points in VASP, in rev-vdW-DF2, with spin, 2 runs (83 to 190 atoms): 529 to 2,403 s each on 32 vCPUs (AMD EPYC).", "single points in VASP, in rev-vdW-DF2, optB88-vdW, BEEF-vdW (24 atoms): 437 s on 16 vCPUs (Intel Xeon).", "search over packings with the learned potential PET-MAD-S and D3, 7 runs (94 to 190 atoms): 687 to 2,839 s each on 32 vCPUs (AMD EPYC, Intel Xeon)."]}